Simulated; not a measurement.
{"property": "nucleation of a metal on a surface: a small cluster, flat against heaped", "metal": "Ru", "atoms": 2, "substrate": "bare monoclinic ZrO₂(-111)", "series": ["Ru clusters on bare monoclinic ZrO₂(-111), by the number of atoms", "Clusters of 2 atoms on bare monoclinic ZrO₂(-111), by the metal", "Clusters of 2 Ru atoms, by the substrate"], "slab": "The slab was cut from the bulk crystal, with 3 trilayers, of which the lowest is held. Its back is bare and relaxed. Its cell has 108 atoms.", "method": "Plane-wave PAW DFT, with a dipole correction, a 2×2 k-mesh and 0.03 eV of Gaussian smearing, from which the energies are extrapolated to none. r²SCAN+rVV10 (cutoff 570 eV) chose the structures. PBEsol (510 eV) and rev-vdW-DF2 (510 eV) relaxed those again wherever they give a value, with no wider search. All are on r²SCAN+rVV10's lattice. HSE06+D3(BJ) (510 eV) gives single points on r²SCAN+rVV10's structures. In the DFT code each final energy had a search for lower electronic states with collinear spins, which doesn't try every magnetic order. There is no spin–orbit, zero-point or thermal term, and no vibrations were calculated. The free atom is in each method's lowest state, which needn't be the real atom's.", "search": "The learned potentials PET-MAD-S v1.6.0 and PET-OMat-S v1.0.0 (with D3) and a third one relaxed 350 random, grown and altered starts, and any that split or came within 4.3 Å of its periodic image was dropped. r²SCAN+rVV10 at 450 eV on a 1×1 k-mesh shifted off Γ began to relax 18 of their low structures, and went on with 9, of which 1 had the full settings. A potential also chose some of the relaxations' steps, but every structure here ends on DFT's own forces (at most 0.06 eV/Å, or 0.08 in the other relaxed methods).", "definitions": "A cluster is heaped if an atom sits on top of others, or stands over 1.2 Å above one and clearly further from the slab, so an upright one counts. Any other is called flat, and can be tilted, puckered or even three-dimensional. Either may be a saddle. One under which a bond of the slab has parted counts apart, as reacted. Reactions, alloying and defects weren't searched for. But for their difference, the energies are of the lower of flat and heaped, and a positive binding is a gain.", "known_errors": "This method missed our own marks against measurements. In r²SCAN+rVV10, dimers' binding on metals had a median error of 47% (0.09 eV; always guessing the measured median gives 34%), too strong in 6 of 14, with the right sign in 10 of 11 changes over 0.1 eV. Lone atoms' binding, nearly all on metals, had a median error of 26% (0.53 eV; always guessing the measured median gives 15%), too strong in 21 of 26, with the right sign in 48 of 62 changes over 0.1 eV. Whether the flat cluster of six is the lower gave the observed wetting in 50 of 59 pairs, and wrongly said 'wets' in 9 and 'does not wet' in 0, while guessing that metals alone are wetted gets 50. No nitride, silica or passivated face was among these. A search of twice the effort from another seed, on 25 random pairs of this sort, ended over 0.1 eV lower for 8 of 129 structures and as much higher for 1 (by at most 1.2 eV, or 11% of that one's binding against free atoms). It found 6 forms that the first hadn't, and missed 3. With a denser mesh (and a metal one layer thicker) or a wider sheet, the binding per atom of 12 clusters of four against free atoms moved by at most 0.09 eV (2%). Heaped less flat moved by at most 0.11 eV (10% of its mean size), but for one case whose new search missed the lowest heap, by 2.0 eV.", "doubts": ["Some of these results are doubtful; see the notes after them."], "energies_eV": {"binding per atom, against lone adatoms": {"r²SCAN+rVV10": 0.78, "PBEsol": 0.66, "rev-vdW-DF2": 0.67, "HSE06+D3(BJ)": 0.74}, "binding of the last atom, against a lone adatom": {"r²SCAN+rVV10": 1.56, "PBEsol": 1.32, "rev-vdW-DF2": 1.34, "HSE06+D3(BJ)": 1.47}, "energy per atom over the bulk metal": {"r²SCAN+rVV10": 3.24, "PBEsol": 3.5, "rev-vdW-DF2": 3.35}, "binding per atom, against free atoms": {"r²SCAN+rVV10": 3.43, "PBEsol": 4.27, "rev-vdW-DF2": 3.81, "HSE06+D3(BJ)": 3.0}}, "agreement_on_the_sign": {"binding per atom, against lone adatoms": "all 4 methods agree"}, "forms_not_found": {"heaped": "Of the heaped structures that r²SCAN+rVV10 followed, 6 became flat."}, "structures_in_r²SCAN+rVV10": {"surface_cell_ang": [[11.97, 0.0], [-4.98, 11.11]], "flat": {"shape": "a line", "raised_atoms": 0, "distances_between_neighbours_ang": [2.38], "each_atom's_nearest_in_the_slab_ang": ["O 2.01", "O 2.00, O 2.23"], "heights_over_the_clean_slab's_highest_atom_but_H_ang": [0.68, 0.51], "largest_move_of_a_slab_atom_but_H_ang": 0.35, "bader_charge_e": 0.24, "atoms'_Hirshfeld_moments_muB": [1.1, 0.9], "moment_of_the_cell_muB": 2.0, "highest_filled_and_lowest_empty_level_on_the_mesh_from_the_vacuum_eV": [-4.31, -3.25], "binding_within_the_cluster_lifted_off_and_frozen_eV": 2.64, "binding_of_that_frozen_cluster_to_the_slab_eV": 4.21, "distance_to_its_periodic_image_ang": 10.1, "atoms_from_its_middle_ang": ["Ru -0.07 -1.19 0.08", "Ru 0.07 1.19 -0.08"], "nearest_slab_atoms_ang": ["O 0.05 1.13 -2.08", "O -0.71 -1.28 -1.81", "O 0.19 3.36 -0.56", "O -0.36 -3.60 -0.54", "Zr 1.38 -0.69 -1.99", "Zr -1.97 0.51 -1.71", "Zr 1.45 2.77 -2.09", "Zr -2.04 -2.96 -1.50", "O -2.54 2.68 -1.11", "O -3.14 -1.10 -1.05"]}}, "states_in_HSE06+D3(BJ)": {"flat": {"moment_of_the_cell_muB": 2.0, "highest_filled_and_lowest_empty_level_on_the_mesh_from_the_vacuum_eV": [-4.77, -2.76]}, "clean slab": {"band_edges_from_the_vacuum_on_a_2x2_mesh_through_Gamma_eV": [-7.54, -2.34]}}, "lone_adatom": {"binding_against_the_free_atom_eV": {"r²SCAN+rVV10": 2.65, "PBEsol": 3.61, "rev-vdW-DF2": 3.14, "HSE06+D3(BJ)": 2.26}, "in_r²SCAN+rVV10": {"each_atom's_nearest_in_the_slab_ang": ["O 2.00, O 2.07"], "heights_over_the_clean_slab's_highest_atom_but_H_ang": [0.22], "largest_move_of_a_slab_atom_but_H_ang": 0.65, "bader_charge_e": 0.19, "atoms'_Hirshfeld_moments_muB": [0.0], "moment_of_the_cell_muB": 0.0, "highest_filled_and_lowest_empty_level_on_the_mesh_from_the_vacuum_eV": [-4.52, -2.83]}}, "free_atom's_unpaired_electrons": {"r²SCAN+rVV10": 4.0, "PBEsol": 4.0, "rev-vdW-DF2": 4.0, "HSE06+D3(BJ)": 4.0}, "bulk_metal_cohesive_energy_eV": {"r²SCAN+rVV10": 6.67, "PBEsol": 7.77, "rev-vdW-DF2": 7.16}, "clean_slab_in_r²SCAN+rVV10": {"band_edges_from_the_vacuum_on_a_2x2_mesh_through_Gamma_eV": [-6.85, -2.73]}, "notes_on_the_results": {"doubts": ["With 1 Ru a reacted structure lies lower in r²SCAN+rVV10, so the intact ones that the energies use are only metastable.", "The program questioned the state or energy of the lone adatom in HSE06+D3(BJ) (dispersion_reference_change)."]}, "run_times": ["relaxations with a learned potential, and not DFT, 5 runs (109 to 110 atoms): 1 to 13 s each on one shared H100.", "search for a cluster's structures on the learned potential PET-MAD-S v1.6.0, 2 runs (109 to 110 atoms): 373 to 1,030 s each on 8 vCPUs (AMD EPYC).", "search for a cluster's structures on the learned potential PET-OMat-S v1.0.0, 2 runs (109 to 110 atoms): 422 to 698 s each on 8 vCPUs (AMD EPYC).", "r²SCAN+rVV10 points of a first look at a cluster, in the DFT code, 11 runs (109 to 110 atoms): 237 to 697 s each on 8 vCPUs (AMD EPYC, AMD EPYC 9755, Intel Xeon).", "r²SCAN+rVV10 points of a first look at a cluster (first steps chosen on PET-MAD-S v1.6.0, corrected to them), in the DFT code, 12 runs (109 to 110 atoms): 265 to 2,296 s each on 8 vCPUs (AMD EPYC, AMD EPYC 9755, Intel Xeon).", "r²SCAN+rVV10 points of a first look at a cluster (first steps chosen on PET-OMat-S v1.0.0, corrected to them), in the DFT code, 7 runs (109 to 110 atoms): 324 to 984 s each on 8 vCPUs (AMD EPYC, AMD EPYC 9755, Intel Xeon).", "r²SCAN+rVV10 points that relax a cluster (first steps chosen on PET-OMat-S v1.0.0, corrected to them), in the DFT code, 3 runs (109 to 110 atoms): 229 to 648 s each on 8 vCPUs (AMD EPYC, Intel Xeon).", "r²SCAN+rVV10 points that relax a cluster, in the DFT code, 2 runs (109 to 110 atoms): 179 to 215 s each on 8 vCPUs (AMD EPYC 9755, Intel Xeon).", "r²SCAN+rVV10 points that relax a cluster (first steps chosen on PET-MAD-S v1.6.0, corrected to them), in the DFT code, 8 runs (109 to 110 atoms): 148 to 2,738 s each on 8 vCPUs (AMD EPYC, AMD EPYC 9755, Intel Xeon).", "r²SCAN+rVV10 points that relax a cluster, with the search for lower states (first steps chosen on PET-MAD-S v1.6.0, corrected to them), in the DFT code, 2 runs (109 to 110 atoms): 2,377 to 3,320 s each on 16 vCPUs (Intel Xeon).", "PBEsol points that relax a cluster, with the search for lower states (first steps chosen on PET-MAD-S v1.6.0, corrected to them), in the DFT code, 2 runs (109 to 110 atoms): 419 to 632 s each on 16 vCPUs (AMD EPYC, Intel Xeon).", "rev-vdW-DF2 points that relax a cluster, with the search for lower states (first steps chosen on PET-MAD-S v1.6.0, corrected to them), in the DFT code, 2 runs (109 to 110 atoms): 518 to 837 s each on 16 vCPUs (AMD EPYC, Intel Xeon).", "HSE06+D3(BJ) single point of a cluster on its slab, with the search for lower states, in the DFT code, 2 runs (109 to 110 atoms): 123 to 167 s each on one H100.", "r²SCAN+rVV10 single points of a cluster lifted off its slab, with the search for lower states, in the DFT code (2 atoms): 103 s on 8 vCPUs (AMD EPYC).", "r²SCAN+rVV10 relaxation of a clean slab (108 atoms): 645 s on 16 vCPUs (Intel Xeon).", "test of whether clusters break a slab's bonds, on the learned potential PET-MAD-S v1.6.0 (112 atoms): 359 s on 4 vCPUs (AMD EPYC).", "test of whether clusters break a slab's bonds, on the learned potential PET-OMat-S v1.0.0 (112 atoms): 276 s on 4 vCPUs (AMD EPYC).", "drawing of a cluster's random starts, 14 runs (109 to 114 atoms): 2 to 4 s each on 4 vCPUs (AMD EPYC).", "r²SCAN+rVV10 points that relax a cluster, with the search for lower states, in the DFT code (109 atoms): 1,468 s on 16 vCPUs (Intel Xeon).", "r²SCAN+rVV10 points that relax a cluster, with the search for lower states (first steps chosen on PET-OMat-S v1.0.0, corrected to them), in the DFT code (109 atoms): 1,217 s on 16 vCPUs (Intel Xeon).", "PBEsol relaxation of a clean slab, 2 runs (108 atoms): 99 to 206 s each on 16 vCPUs (Intel Xeon).", "rev-vdW-DF2 relaxation of a clean slab, 2 runs (108 atoms): 133 to 231 s each on 16 vCPUs (Intel Xeon).", "r²SCAN+rVV10 single point of a clean slab, with the search for lower states, in the DFT code (108 atoms): 522 s on 16 vCPUs (AMD EPYC 9755).", "r²SCAN+rVV10 states of a free atom in the DFT code (1 atoms): 60 s on 8 vCPUs (AMD EPYC).", "r²SCAN+rVV10 relaxation of a bulk metal in the DFT code (2 atoms): 21 s on 8 vCPUs (AMD EPYC).", "r²SCAN+rVV10 single point of a clean slab, for its band edges, in the DFT code (108 atoms): 24 s on 32 vCPUs (Intel Xeon).", "PBEsol single point of a clean slab, with the search for lower states, in the DFT code (108 atoms): 89 s on 16 vCPUs (AMD EPYC).", "PBEsol states of a free atom in the DFT code (1 atoms): 14 s on 8 vCPUs (AMD EPYC).", "PBEsol relaxation of a bulk metal in the DFT code (2 atoms): 10 s on 8 vCPUs (AMD EPYC).", "rev-vdW-DF2 single point of a clean slab, with the search for lower states, in the DFT code (108 atoms): 103 s on 16 vCPUs (AMD EPYC).", "rev-vdW-DF2 states of a free atom in the DFT code (1 atoms): 30 s on 8 vCPUs (AMD EPYC).", "rev-vdW-DF2 relaxation of a bulk metal in the DFT code (2 atoms): 11 s on 8 vCPUs (AMD EPYC).", "HSE06+D3(BJ) single point of a clean slab, with the search for lower states, in the DFT code (108 atoms): 2,387 s on 32 vCPUs (AMD EPYC 9755).", "HSE06+D3(BJ) states of a free atom in the DFT code (1 atoms): 48 s on 8 vCPUs (AMD EPYC).", "HSE06+D3(BJ) single point of a clean slab, for its band edges, in the DFT code (108 atoms): 110 s on 32 vCPUs (Intel Xeon)."]}